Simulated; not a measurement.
{"material": "Immm V₃B₄(001) on F-43m SiC(110)", "family": "metals on semiconductors and insulators", "design": {"substrate": "SiC", "film": "V3B4", "fit": 1}, "method": "One abrupt interface between two stoichiometric slabs in vacuum, at 0 K, with the film strained to the substrate. Indices are on the axes of each space group's standard setting. Each crystal was relaxed beforehand in r²SCAN+rVV10 in VASP. The learned potential PET-MAD ranked its faces and endings, and with D3 chose the arrangement, and but for magnetic metals and some other magnets set the film's thinning and inner displacements and each slab's far face, which DFT holds as they are. r²SCAN+rVV10 in our DFT code (PAW, 480 eV, dipole correction) relaxed up to 6 Å on each side of the interface, and the same atoms of each slab alone, for up to three pairs of endings. The values are those of the pair with the highest work of separation less the cost of its two cuts, which is the potential's less what the bare slabs gain in DFT. Band edges are those of the unstrained bulk crystals in HSE06, plus any spin–orbit shift from r²SCAN in VASP, lined up by the atoms' potentials in each slab's middle, and followed to the interface along any field there.", "check_against_measurements": {"summary": "The barriers were compared with published measurements on 249 pairs, whatever face was measured and with a pair's two barriers related by its measured gap, and were 0.45 eV off for electrons and 0.53 for holes (root mean square), with the largest misses on wide gaps. Their differences between two substrates under one metal beat predicting none, though for electrons only narrowly without the gaps of over 5 eV, but those between two metals on one substrate didn't: they were 0.44 eV off against 0.38, though 70% of those measured at 0.2 eV or more had the right sign. The works were compared with those of 62 pairs, mostly from liquid drops on ceramics or glass and then raised by 28% (the median by which the solid metals' calculated surface energies exceed their liquids' measured surface tensions), and were 0.76 J/m² too high on average, most of all on nitrides, SiC and diamond, and their differences were worse than predicting none (1.04 against 0.54 J/m²). The dipole is unchecked. Where two metals' barriers were calculated to differ by 0.65 eV or more, the measured difference was typically a third of that, so a ranking of metals is the calculation's, and may not hold in real contacts. The 25 electron barriers that were calculated at 0.6 eV or less, with 1.5 eV or more for holes, were 0.5 eV too low on average. About a fifth of the library was added after this comparison: most of its magnets, ordered alloys and semimetals, every crystal of over 24 atoms, and those with Pr, Nd or a noble gas. Eleven electron barriers with those metals, seven of them Cr's, were then 0.77 eV off, or 0.43 without Cr on BN, which was 2.2 eV too low. Three more were stopped unfinished.", "properties": {"electron barrier": {"bar": "missed, with an error in a change of substrate of 0.63 eV, against a bar of 0.40 and 1.31 for predicting no change", "least_change_taken_as_resolved": "0.65 eV"}, "hole barrier": {"bar": "missed, with an error in a change of substrate of 0.80 eV, against a bar of 0.40 and 1.71 for predicting no change", "least_change_taken_as_resolved": "0.8 eV"}}, "failed": {"a barrier's change between two metals on one substrate": "an error of 0.44 eV, against a bar of 0.40 and 0.38 for predicting no change", "work of separation": "an error in a change of 1.04 J/m², against a bar of 0.45 and 0.54 for predicting no change"}}, "known_limit": "Against measurements of liquid metals on crystals with a gap, this method's works of separation did worse than predicting no change. They are those of ideal, clean faces, and can be many times the measured ones, above all on diamond, SiC and nitrides. Our DFT code often warns that a k-mesh, which is shifted off Γ, lacks the crystal's symmetry. For 107 bulk crystals with that warning, the HSE06 gaps were within 0.1 eV of VASP's. Its effect on the slabs is untested.", "warnings": ["Nothing tests how far the two crystals would react in time, or whether this interface could be grown. Other faces, endings or oxygen contents can give very different values."], "caution": "Some of these results are doubtful; see the notes after them.", "substrate": {"formula": "SiC", "space_group": "F-43m", "lattice_lengths_A": [4.35, 4.35, 4.35], "face": "(110)", "cells_in_the_ending": 1, "outer_planes_before_relaxing": "SiC, SiC at 1.5 Å", "on_the_relaxed_bare_face": "each element's outermost atom lies at a depth of 0.0 Å for C and 0.2 Å for Si", "hse06_gap_eV": 2.22, "r2scan_rvv10_gap_without_spin_orbit_coupling_eV": 1.68, "spin_orbit_coupling_included": false, "bare_ionisation_energy_eV": 6.72, "bare_electron_affinity_eV": 4.49}, "film": {"formula": "V3B4", "space_group": "Immm", "lattice_lengths_A": [2.967, 3.022, 13.148], "face": "(001)", "cells_in_the_ending": 1, "outer_planes_before_relaxing": "V, B at 0.7 Å, B at 1.6 Å, V at 2.5 Å", "on_the_relaxed_bare_face": "each element's outermost atom lies at a depth of 0.0 Å for V and 0.6 Å for B", "note": "The lattice lengths are the unstrained crystal's, and the bare levels the strained film's.", "bare_work_function_eV": 4.11}, "fit": "3 cells of V₃B₄(001) on 2 of SiC(110), with [010] along [1-10], in 26.8 Å² and 90 atoms; the film is strained by +1.8% and −2.2% in the plane and +0.1% along its normal", "values": {"electron_barrier_eV": 0.6, "hole_barrier_eV": 1.63, "work_of_separation_J_per_m2": 4.53, "shortest_distance_across_A": 1.93, "interface_dipole_eV": -0.98}, "standard_errors": {}, "definitions": {"electron_barrier_eV": "The substrate's conduction edge less the Fermi level.", "hole_barrier_eV": "The Fermi level less the substrate's valence edge.", "work_of_separation_J_per_m2": "The energy to part the interface into two relaxed slabs, with the film still strained.", "shortest_distance_across_A": "The shortest distance between an atom of the substrate and one of the film.", "interface_dipole_eV": "How far joining raises the film's levels against the substrate's, from where a common vacuum level puts them."}, "search": ["the learned potential PET-MAD, with D3's dispersion, relaxed 32 placings, and has a work of separation of 4.71 J/m² for this one", "SiC ends, before relaxing and in one cell of its face, in SiC, SiC at 1.5 Å", "V₃B₄ ends, before relaxing and in one cell of its face, in V, B at 0.7 Å, B at 1.6 Å, V at 2.5 Å"], "other_endings": [], "bonding": "shortest distance across 1.93 Å (V–C, the film's atom first); contacts within 1.17 times their covalent radii and 0.7 Å of both atoms' shortest: V–C 11.2 per nm² at 1.93–2.24 Å, V–Si 7.5 per nm² at 2.51 Å", "structure": {"cell_A": [[3.076, 0.0, 0.0], [0.0, 8.701, 0.0], [0.0, 0.0, 43.2]], "symbols": "Si C Si C Si C Si C Si C Si C Si C Si C Si C Si C Si C Si C Si C Si C Si C Si C Si C Si C Si C Si C Si C Si C Si C Si C V B B V B B V V B B V B B V V B B V B B V V B B V B B V V B B V B B V V B B V B B V", "substrate_atoms": 48, "positions_from_the_learned_potential_A": [[1.53, 1.95, 6.82], [3.07, 1.13, 6.58], [3.08, 0.0, 8.05], [1.54, 3.29, 8.09], [1.54, 2.17, 9.66], [3.07, 1.08, 9.63], [3.08, 0.0, 11.17], [1.54, 3.27, 11.17], [1.54, 2.18, 12.71], [0.0, 1.09, 12.71], [0.0, 0.0, 14.25], [1.54, 3.26, 14.25], [1.54, 2.18, 15.78], [0.0, 1.09, 15.78], [0.0, 0.0, 17.32], [1.54, 3.26, 17.32], [1.54, 2.17, 18.86], [3.08, 1.09, 18.86], [0.0, 0.0, 20.4], [1.54, 3.26, 20.41], [1.54, 2.19, 21.97], [0.0, 1.12, 21.94], [0.0, 0.01, 23.49], [1.54, 3.23, 23.52], [1.53, 6.3, 6.82], [3.07, 5.48, 6.58], [3.08, 4.35, 8.05], [1.54, 7.64, 8.09], [1.54, 6.52, 9.66], [3.07, 5.43, 9.63], [3.08, 4.35, 11.17], [1.54, 7.62, 11.17], [1.54, 6.53, 12.71], [0.0, 5.44, 12.71], [0.0, 4.35, 14.25], [1.54, 7.61, 14.25], [1.54, 6.53, 15.78], [0.0, 5.44, 15.78], [0.0, 4.35, 17.32], [1.54, 7.61, 17.32], [1.54, 6.53, 18.85], [0.0, 5.44, 18.85], [0.0, 4.34, 20.38], [1.54, 7.62, 20.38], [1.54, 6.53, 21.91], [3.08, 5.45, 21.9], [0.0, 4.29, 23.37], [1.54, 7.63, 23.38], [3.07, 3.19, 36.62], [1.54, 4.64, 36.13], [1.54, 3.19, 35.14], [0.0, 4.64, 34.25], [1.54, 3.19, 33.42], [1.54, 4.64, 32.48], [0.0, 6.09, 31.82], [1.54, 4.64, 30.17], [0.0, 6.1, 29.53], [0.0, 4.65, 28.6], [1.54, 3.19, 27.74], [0.0, 4.65, 26.88], [0.0, 6.09, 25.95], [1.54, 4.58, 25.31], [3.07, 6.09, 36.62], [1.54, 7.54, 36.13], [1.54, 6.09, 35.14], [0.0, 7.54, 34.25], [1.54, 6.09, 33.42], [1.54, 7.54, 32.48], [0.0, 0.29, 31.82], [1.54, 7.54, 30.17], [0.0, 0.29, 29.52], [0.0, 7.55, 28.59], [1.54, 6.1, 27.75], [0.0, 7.56, 26.86], [0.0, 0.3, 25.85], [1.54, 7.52, 25.32], [3.07, 0.29, 36.62], [1.54, 1.74, 36.13], [1.54, 0.29, 35.14], [0.0, 1.74, 34.25], [1.54, 0.29, 33.42], [1.54, 1.74, 32.48], [0.0, 3.19, 31.82], [1.54, 1.74, 30.17], [0.0, 3.19, 29.52], [0.0, 1.73, 28.58], [1.54, 0.29, 27.71], [0.0, 1.72, 26.83], [0.0, 3.2, 26.03], [1.54, 1.86, 25.23]], "relaxed_positions_A": [[1.53, 1.95, 6.82], [3.07, 1.13, 6.58], [3.08, 0.0, 8.05], [1.54, 3.29, 8.09], [1.54, 2.17, 9.66], [3.07, 1.08, 9.63], [3.08, 0.0, 11.17], [1.54, 3.27, 11.17], [1.54, 2.18, 12.71], [0.0, 1.09, 12.71], [0.0, 0.0, 14.25], [1.54, 3.26, 14.25], [1.54, 2.18, 15.78], [0.0, 1.09, 15.78], [0.0, 0.0, 17.32], [1.54, 3.26, 17.32], [1.54, 2.18, 18.87], [3.08, 1.09, 18.86], [0.0, -0.0, 20.4], [1.54, 3.27, 20.41], [1.54, 2.19, 21.97], [0.0, 1.13, 21.93], [0.0, 0.08, 23.51], [1.54, 3.2, 23.55], [1.53, 6.3, 6.82], [3.07, 5.48, 6.58], [3.08, 4.35, 8.05], [1.54, 7.64, 8.09], [1.54, 6.52, 9.66], [3.07, 5.43, 9.63], [3.08, 4.35, 11.17], [1.54, 7.62, 11.17], [1.54, 6.53, 12.71], [0.0, 5.44, 12.71], [0.0, 4.35, 14.25], [1.54, 7.61, 14.25], [1.54, 6.53, 15.78], [0.0, 5.44, 15.78], [0.0, 4.35, 17.32], [1.54, 7.61, 17.32], [1.54, 6.53, 18.86], [-0.0, 5.44, 18.86], [-0.0, 4.36, 20.39], [1.54, 7.61, 20.4], [1.54, 6.52, 21.94], [3.08, 5.44, 21.93], [0.0, 4.25, 23.38], [1.54, 7.67, 23.39], [3.07, 3.18, 36.69], [1.54, 4.63, 36.2], [1.54, 3.18, 35.21], [0.0, 4.63, 34.31], [1.54, 3.18, 33.49], [1.54, 4.63, 32.54], [-0.0, 6.08, 31.89], [1.54, 4.63, 30.24], [0.0, 6.08, 29.59], [0.0, 4.63, 28.65], [1.54, 3.17, 27.78], [0.0, 4.63, 26.93], [0.0, 6.08, 26.01], [1.54, 4.57, 25.34], [3.07, 6.08, 36.69], [1.54, 7.53, 36.2], [1.54, 6.08, 35.21], [0.0, 7.53, 34.31], [1.54, 6.08, 33.49], [1.54, 7.53, 32.54], [-0.0, 0.28, 31.89], [1.54, 7.53, 30.24], [0.0, 0.28, 29.58], [0.0, 7.53, 28.64], [1.54, 6.09, 27.8], [0.0, 7.54, 26.91], [0.0, 0.28, 25.94], [1.54, 7.5, 25.31], [3.07, 0.28, 36.69], [1.54, 1.73, 36.2], [1.54, 0.28, 35.21], [0.0, 1.73, 34.31], [1.54, 0.28, 33.49], [1.54, 1.73, 32.54], [-0.0, 3.18, 31.89], [1.54, 1.73, 30.24], [0.0, 3.17, 29.58], [0.0, 1.72, 28.63], [1.54, 0.27, 27.77], [0.0, 1.71, 26.88], [0.0, 3.18, 26.05], [1.54, 1.82, 25.28]], "largest_force_eV_per_A": 0.052}, "notes_on_the_results": {"warnings": ["Alone, the slab of SiC has states deep in its gap, as a face that isn't fully reconstructed does. Its bare levels, the dipole and the work may therefore be far from a real surface's, and so may the line-up where the crystals hardly bond."]}, "run_times": ["structure search with the learned potential PET-MAD and D3 (90 atoms): 116 s on 16 vCPUs (AMD EPYC).", "r²SCAN+rVV10 potentials and edges of a bulk crystal in our DFT code (2 atoms): 6 s on 16 vCPUs (Intel Xeon).", "HSE06 band edges of a bulk crystal in our DFT code (2 atoms): 8 s on 16 vCPUs (Intel Xeon).", "r²SCAN+rVV10 relaxation of a slab in our DFT code, 3 runs (42 to 90 atoms): 36 to 139 s each on 16 vCPUs (Intel Xeon).", "r²SCAN+rVV10 single point of a slab in our DFT code, 3 runs (42 to 90 atoms): 28 to 117 s each on 16 vCPUs (Intel Xeon)."]}